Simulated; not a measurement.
{"formula": "La6OsCl11", "space_group": "C2/m", "property": "magnetic ground state among collinear orders", "method": {"name": "r²SCAN+rVV10", "program": "dft", "known_error": "On insulators without a U in our tests, it told rightly whether a magnet has a net moment or is an antiferromagnet in 124 of 135, missed measured ordered moments by 0.4 μB on average, and gave an order to 9 of 22 that really have none. Its competing phases and elements may have used any of our builds. Put on one zero, their energies agreed within 0.13 meV per atom in nine of ten, but about one magnetic run in fifty ended in another state."}, "notes": ["The moments are spins alone, and a site's is that within a sphere whose radius is about 0.4 of its atom's shortest bond.", "A label such as La1 counts that element's sites, in the structure's order.", "The values leave out spin–orbit coupling."], "caution": "Some of these results are doubtful; see the notes after them.", "values": {"magnetic_order": "antiferromagnetic", "kind_of_order_is_decided_in_this_method": true, "net_moment_μB_per_formula_unit": 0.0, "site_moments_μB": {"La1": [0.04, -0.04], "La2": [0.04, -0.04], "Os": [0.07, -0.07], "Cl3": [0.01, -0.01]}, "list_of_orders": [{"order": "the ground state's order (spins opposed in all of the La1–Os pairs at 2.59 Å, all of the La1–La2 pairs at 4.52 Å, none of the bridged La2–La2 pairs at 4.67 Å, none of the La2–La2 pairs at 5.77 Å, all of the La1–La1 pairs at 5.89 Å and all of the La2–La2 pairs at 6.20 Å)", "energy_meV_per_magnetic_atom": -1.3}, {"order": "spins opposed in all of the La1–Os pairs at 2.59 Å, all of the La1–La2 pairs at 4.52 Å, all of the bridged La2–La2 pairs at 4.67 Å, all of the La2–La2 pairs at 5.77 Å, all of the La1–La1 pairs at 5.89 Å and all of the La2–La2 pairs at 6.20 Å", "energy_meV_per_magnetic_atom": -1.2}, {"order": "spins opposed in all of the La1–Os pairs at 2.59 Å, all of the La1–La2 pairs at 4.52 Å, half of the bridged La2–La2 pairs at 4.67 Å, half of the La2–La2 pairs at 5.77 Å, all of the La1–La1 pairs at 5.89 Å and all of the La2–La2 pairs at 6.20 Å", "energy_meV_per_magnetic_atom": -1.0}, {"order": "parallel spins", "energy_meV_per_magnetic_atom": 0}]}, "structure": {"cell": {"a": 10.425, "b": 12.886, "c": 7.456, "beta": 94.88}, "sites": [["La", "4i", 0.196, 0, 0.238], ["La", "8j", 0.1387, 0.1539, 0.7708], ["Os", "2a", 0, 0, 0], ["Cl", "2c", 0, 0, 0.5], ["Cl", "4i", 0.312, 0, 0.6332], ["Cl", "8j", 0.1243, 0.218, 0.3617], ["Cl", "8j", 0.1495, 0.3552, 0.945]], "relaxed_in": "r²SCAN+rVV10", "starting_structure": "a guess, made by putting other elements into another crystal's structure, and relaxing or resizing it with learned potentials"}, "ground_state": {"method": "r²SCAN+rVV10", "program": "dft", "energy_above_hull_meV_per_atom": 0}, "notes_on_the_results": {"notes": ["By their coarse meshes of k-points, the list's energies can be several meV off.", "Spins are opposed in all of the La1–Os pairs at 2.59 Å and in all of the La2–Os pairs at 3.06 Å. The pairs that Cl bridges at over 140° are La–Cl–La at 5.89 Å (180°) and 6.20 Å (180°), all opposed. Each spin is spread over several atoms or lies between them. The spin density's absolute value adds up to 1.18 μB per formula unit, and the moments within atomic spheres, without their signs, to 0.35. The state that counts as parallel spins has a net moment of 1.00 μB per formula unit.", "This is the lowest state found from 16 collinear starts. The list's distances and energies, per La or Os atom, are from rougher runs with fewer k-points, on the structure relaxed from parallel spins. With the full k-points, and relaxed only where that promised a gain, this state lies 1.1 meV per La or Os atom below parallel spins. Relaxing this order promised next to no gain, so its structure is the one to which the parallel start relaxed. Most of the moment lies outside the spheres of the atoms that count as magnetic, so these energies aren't couplings between those atoms' spins. The list leaves out the starts that lost their opposed spins, or that were compared only on other k-points, and some higher states.", "The ground state's band edges weren't searched for again with spin–orbit coupling, so its gap with that may be too wide.", "In r²SCAN+rVV10, a gap as narrow as this crystal's is often half the real one, or less."]}}